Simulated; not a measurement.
{"material": "P6₃mc CdSe(11-20) on F-43m BeS(110)", "family": "junctions of semiconductors and insulators", "design": {"substrate": "BeS", "film": "CdSe", "fit": 1}, "method": "One abrupt interface between two stoichiometric slabs in vacuum, at 0 K, with the film strained to the substrate. Indices are on the axes of each space group's standard setting. Each crystal was relaxed beforehand in r²SCAN+rVV10 in VASP. The learned potential PET-MAD ranked its faces and endings, and with D3 chose the arrangement, and but for magnetic metals and some other magnets set the film's thinning and inner displacements and each slab's far face, which DFT holds as they are. r²SCAN+rVV10 in our DFT code (PAW, 480 eV, dipole correction) relaxed up to 6 Å on each side of the interface, and the same atoms of each slab alone, for up to three pairs of endings. The values are those of the pair with the highest work of separation less the cost of its two cuts, which is the potential's less what the bare slabs gain in DFT. Band edges are those of the unstrained bulk crystals in HSE06, plus any spin–orbit shift from r²SCAN in VASP, lined up by the atoms' potentials in each slab's middle, and followed to the interface along any field there.", "check_against_measurements": {"summary": "The valence offsets were compared with published measurements on 103 pairs, whatever face was measured, and the conduction offsets on 40, many of them derived from measured gaps. They were 0.91 and 0.93 eV off (root mean square). Half of the valence offsets were within 0.38 eV, but 19 missed by over 1 eV, and the worst by 3.9 eV. Sorted afterwards, those with a face that is said to be made neutral by a partly filled plane, or with a warning of a field, did no better than predicting no change, and those with a gap of over 6 eV were about 1.2 eV off. The work and the dipole are unchecked. About a fifth of the library was added after this comparison: most of its magnets, ordered alloys and semimetals, every crystal of over 24 atoms, and those with Pr, Nd or a noble gas.", "properties": {"valence offset": {"bar": "missed, with a mean error in a change of 0.92 eV, against a bar of 0.35 and 1.76 for predicting no change", "least_change_taken_as_resolved": "0.95 eV"}, "conduction offset": {"bar": "missed, with a mean error in a change of 0.70 eV, against a bar of 0.35 and 1.42 for predicting no change", "least_change_taken_as_resolved": "0.95 eV"}}}, "known_limit": "Our DFT code often warns that a k-mesh, which is shifted off Γ, lacks the crystal's symmetry. For 107 bulk crystals with that warning, the HSE06 gaps were within 0.1 eV of VASP's. Its effect on the slabs is untested.", "warnings": ["Nothing tests how far the two crystals would react in time, or whether this interface could be grown. Other faces, endings or oxygen contents can give very different values."], "substrate": {"formula": "BeS", "space_group": "F-43m", "lattice_lengths_A": [4.865, 4.865, 4.865], "face": "(110)", "cells_in_the_ending": 1, "outer_planes_before_relaxing": "BeS, BeS at 1.7 Å", "on_the_relaxed_bare_face": "each element's outermost atom lies at a depth of 0.0 Å for S and 0.5 Å for Be", "hse06_gap_eV": 4.08, "r2scan_rvv10_gap_without_spin_orbit_coupling_eV": 3.53, "spin_orbit_coupling_included": false, "bare_ionisation_energy_eV": 7.18, "bare_electron_affinity_eV": 3.1}, "film": {"formula": "CdSe", "space_group": "P6_3mc", "lattice_lengths_A": [4.328, 4.328, 7.049], "face": "(11-20)", "cells_in_the_ending": 1, "outer_planes_before_relaxing": "Cd₂Se₂, Cd₂Se₂ at 2.2 Å", "on_the_relaxed_bare_face": "each element's outermost atom lies at a depth of 0.0 Å for Se and 0.7 Å for Cd", "note": "The lattice lengths are the unstrained crystal's, and the bare levels the strained film's.", "hse06_gap_eV": 1.46, "r2scan_rvv10_gap_without_spin_orbit_coupling_eV": 1.08, "spin_orbit_coupling_included": true, "bare_ionisation_energy_eV": 6.07, "bare_electron_affinity_eV": 4.61}, "fit": "2 cells of CdSe(11-20) on 6 of BeS(110), with [0001] along [1-10], in 100.4 Å² and 220 atoms; the film is strained by −2.4% and −2.7% in the plane and +3.0% along its normal", "values": {"valence_offset_eV": 0.72, "conduction_offset_eV": -1.9, "work_of_separation_J_per_m2": 0.2, "shortest_distance_across_A": 2.45, "interface_dipole_eV": -0.39, "alignment": "straddling (type I), with the lower conduction edge in CdSe and the higher valence edge in CdSe"}, "standard_errors": {}, "definitions": {"valence_offset_eV": "The film's valence edge less the substrate's.", "conduction_offset_eV": "The film's conduction edge less the substrate's.", "work_of_separation_J_per_m2": "The energy to part the interface into two relaxed slabs, with the film still strained.", "shortest_distance_across_A": "The shortest distance between an atom of the substrate and one of the film.", "interface_dipole_eV": "How far joining raises the film's levels against the substrate's, from where a common vacuum level puts them."}, "search": ["the learned potential PET-MAD, with D3's dispersion, relaxed 32 placings, and has a work of separation of 0.23 J/m² for this one", "BeS ends, before relaxing and in one cell of its face, in BeS, BeS at 1.7 Å", "CdSe ends, before relaxing and in one cell of its face, in Cd₂Se₂, Cd₂Se₂ at 2.2 Å"], "other_endings": [], "bonding": "shortest distance across 2.45 Å (Se–Be, the film's atom first); contacts within 1.17 times their covalent radii and 0.7 Å of both atoms' shortest: Se–Be 1.0 per nm² at 2.45 Å", "structure": {"cell_A": [[6.88, 0.0, 0.0], [0.0, 14.594, 0.0], [0.0, 0.0, 56.0]], "symbols": "Be S Be S Be S Be S Be S Be S Be S Be S Be S Be S Be S Be S Be S Be S Be S Be S Be S Be S Be S Be S Be S Be S Be S Be S Be S Be S Be S Be S Be S Be S Be S Be S Be S Be S Be S Be S Be S Be S Be S Be S Be S Be S Be S Be S Be S Be S Be S Be S Be S Be S Be S Be S Be S Be S Be S Be S Be S Be S Be S Be S Be S Be S Be S Be S Be S Be S Cd Cd Se Se Cd Cd Se Se Cd Cd Se Se Cd Cd Se Se Cd Cd Se Se Cd Cd Se Se Cd Cd Se Se Cd Cd Se Se Cd Cd Se Se Cd Cd Se Se Cd Cd Se Se Cd Cd Se Se Cd Cd Se Se Cd Cd Se Se Cd Cd Se Se Cd Cd Se Se Cd Cd Se Se Cd Cd Se Se Cd Cd Se Se Cd Cd Se Se Cd Cd Se Se Cd Cd Se Se", "substrate_atoms": 132, "positions_from_the_learned_potential_A": [[6.88, 14.26, 7.35], [1.72, 3.59, 6.86], [1.72, 2.43, 8.61], [0.0, 1.22, 8.67], [0.0, 14.59, 10.4], [1.72, 3.64, 10.37], [1.72, 2.43, 12.09], [0.0, 1.22, 12.09], [0.0, 0.0, 13.81], [1.72, 3.65, 13.81], [1.72, 2.43, 15.53], [0.0, 1.22, 15.53], [0.0, 0.0, 17.25], [1.72, 3.65, 17.25], [1.72, 2.43, 18.97], [0.0, 1.22, 18.97], [0.0, 14.59, 20.67], [1.72, 3.63, 20.7], [1.75, 2.39, 22.44], [0.0, 1.21, 22.43], [6.87, 14.21, 23.73], [1.76, 3.66, 24.14], [6.88, 4.53, 7.35], [1.72, 8.45, 6.86], [1.72, 7.3, 8.61], [0.0, 6.08, 8.67], [0.0, 4.86, 10.4], [1.72, 8.51, 10.37], [1.72, 7.3, 12.09], [0.0, 6.08, 12.09], [0.0, 4.86, 13.81], [1.72, 8.51, 13.81], [1.72, 7.3, 15.53], [0.0, 6.08, 15.53], [0.0, 4.86, 17.25], [1.72, 8.51, 17.25], [1.72, 7.3, 18.97], [0.0, 6.08, 18.97], [6.88, 4.84, 20.66], [1.72, 8.53, 20.67], [1.7, 7.33, 22.39], [0.0, 6.09, 22.37], [6.86, 4.56, 23.71], [1.69, 8.49, 24.11], [6.88, 9.39, 7.35], [1.72, 13.32, 6.86], [1.72, 12.16, 8.61], [0.0, 10.95, 8.67], [0.0, 9.73, 10.4], [1.72, 13.37, 10.37], [1.72, 12.16, 12.09], [0.0, 10.95, 12.09], [0.0, 9.73, 13.81], [1.72, 13.38, 13.81], [1.72, 12.16, 15.53], [0.0, 10.95, 15.53], [0.0, 9.73, 17.25], [1.72, 13.38, 17.25], [1.72, 12.16, 18.97], [0.0, 10.95, 18.97], [6.88, 9.75, 20.69], [1.72, 13.38, 20.69], [1.71, 12.18, 22.45], [6.87, 10.97, 22.41], [6.86, 9.62, 23.97], [1.69, 13.27, 24.22], [3.44, 14.26, 7.35], [5.16, 3.59, 6.86], [5.16, 2.43, 8.61], [3.44, 1.22, 8.67], [3.44, 14.59, 10.4], [5.16, 3.64, 10.37], [5.16, 2.43, 12.09], [3.44, 1.22, 12.09], [3.44, 0.0, 13.81], [5.16, 3.65, 13.81], [5.16, 2.43, 15.53], [3.44, 1.22, 15.53], [3.44, 0.0, 17.25], [5.16, 3.65, 17.25], [5.16, 2.43, 18.97], [3.44, 1.22, 18.97], [3.44, 14.59, 20.7], [5.15, 3.63, 20.69], [5.13, 2.4, 22.43], [3.44, 1.17, 22.48], [3.42, 14.39, 24.11], [5.13, 3.62, 24.13], [3.44, 4.53, 7.35], [5.16, 8.45, 6.86], [5.16, 7.3, 8.61], [3.44, 6.08, 8.67], [3.44, 4.86, 10.4], [5.16, 8.51, 10.37], [5.16, 7.3, 12.09], [3.44, 6.08, 12.09], [3.44, 4.86, 13.81], [5.16, 8.51, 13.81], [5.16, 7.3, 15.53], [3.44, 6.08, 15.53], [3.44, 4.86, 17.25], [5.16, 8.51, 17.25], [5.16, 7.3, 18.97], [3.44, 6.08, 18.97], [3.44, 4.85, 20.65], [5.16, 8.52, 20.67], [5.18, 7.31, 22.38], [3.44, 6.13, 22.34], [3.47, 4.6, 23.63], [5.16, 8.47, 24.1], [3.44, 9.39, 7.35], [5.16, 13.32, 6.86], [5.16, 12.16, 8.61], [3.44, 10.95, 8.67], [3.44, 9.73, 10.4], [5.16, 13.37, 10.37], [5.16, 12.16, 12.09], [3.44, 10.95, 12.09], [3.44, 9.73, 13.81], [5.16, 13.38, 13.81], [5.16, 12.16, 15.53], [3.44, 10.95, 15.53], [3.44, 9.73, 17.25], [5.16, 13.38, 17.25], [5.16, 12.16, 18.97], [3.44, 10.95, 18.97], [3.44, 9.74, 20.66], [5.16, 13.38, 20.7], [5.16, 12.19, 22.46], [3.44, 10.97, 22.38], [3.43, 9.4, 23.65], [5.16, 13.29, 24.23], [5.63, 8.35, 48.44], [2.19, 9.9, 48.44], [3.26, 7.67, 49.14], [6.7, 10.57, 49.14], [6.02, 11.57, 46.82], [2.58, 6.67, 46.82], [3.36, 11.45, 46.69], [6.81, 6.79, 46.69], [5.99, 7.93, 44.46], [2.55, 10.32, 44.46], [3.36, 7.82, 44.54], [6.8, 10.43, 44.54], [6.01, 11.54, 42.28], [2.58, 6.71, 42.28], [3.39, 11.51, 42.28], [6.82, 6.74, 42.28], [6.01, 7.89, 40.06], [2.58, 10.36, 40.06], [3.39, 7.86, 40.06], [6.82, 10.39, 40.06], [6.01, 11.54, 37.83], [2.58, 6.71, 37.83], [3.39, 11.51, 37.83], [6.82, 6.74, 37.83], [6.01, 7.89, 35.6], [2.58, 10.36, 35.6], [3.39, 7.86, 35.6], [6.82, 10.39, 35.6], [6.01, 11.54, 33.37], [2.58, 6.71, 33.37], [3.39, 11.51, 33.37], [6.82, 6.74, 33.37], [6.06, 8.09, 31.25], [2.55, 10.5, 31.08], [3.42, 8.01, 31.28], [6.8, 10.6, 31.0], [5.98, 11.59, 28.61], [2.63, 6.57, 29.26], [3.34, 11.41, 28.71], [6.88, 6.89, 29.09], [5.74, 8.15, 27.03], [2.28, 9.55, 27.12], [3.36, 7.26, 26.88], [6.85, 10.42, 26.39], [5.63, 1.05, 48.44], [2.19, 2.6, 48.44], [3.26, 0.38, 49.14], [6.7, 3.27, 49.14], [6.02, 4.28, 46.82], [2.58, 13.97, 46.82], [3.36, 4.16, 46.69], [6.81, 14.09, 46.69], [5.99, 0.63, 44.46], [2.55, 3.02, 44.46], [3.36, 0.52, 44.54], [6.8, 3.13, 44.54], [6.01, 4.24, 42.28], [2.58, 14.01, 42.28], [3.39, 4.22, 42.28], [6.82, 14.03, 42.28], [6.01, 0.59, 40.06], [2.58, 3.07, 40.06], [3.39, 0.57, 40.06], [6.82, 3.09, 40.06], [6.01, 4.24, 37.83], [2.58, 14.01, 37.83], [3.39, 4.22, 37.83], [6.82, 14.03, 37.83], [6.01, 0.59, 35.6], [2.58, 3.07, 35.6], [3.39, 0.57, 35.6], [6.82, 3.09, 35.6], [6.01, 4.24, 33.37], [2.58, 14.01, 33.37], [3.39, 4.22, 33.37], [6.82, 14.03, 33.37], [5.97, 0.47, 31.11], [2.62, 2.83, 31.25], [3.34, 0.32, 30.97], [6.86, 2.94, 31.3], [6.04, 4.41, 29.32], [2.58, 13.95, 28.51], [3.42, 4.08, 29.11], [6.82, 14.09, 28.77], [5.78, 1.27, 27.17], [2.32, 3.0, 26.93], [3.39, 0.71, 26.37], [6.73, 3.6, 26.99]], "relaxed_positions_A": [[6.88, 14.26, 7.35], [1.72, 3.59, 6.86], [1.72, 2.43, 8.61], [0.0, 1.22, 8.67], [0.0, 14.59, 10.4], [1.72, 3.64, 10.37], [1.72, 2.43, 12.09], [0.0, 1.22, 12.09], [0.0, 0.0, 13.81], [1.72, 3.65, 13.81], [1.72, 2.43, 15.53], [0.0, 1.22, 15.53], [0.0, 0.0, 17.25], [1.72, 3.65, 17.25], [1.72, 2.43, 18.97], [0.0, 1.22, 18.97], [0.0, 14.59, 20.68], [1.72, 3.62, 20.7], [1.75, 2.39, 22.45], [-0.0, 1.21, 22.44], [6.88, 14.22, 23.75], [1.76, 3.66, 24.15], [6.88, 4.53, 7.35], [1.72, 8.45, 6.86], [1.72, 7.3, 8.61], [0.0, 6.08, 8.67], [0.0, 4.86, 10.4], [1.72, 8.51, 10.37], [1.72, 7.3, 12.09], [0.0, 6.08, 12.09], [0.0, 4.86, 13.81], [1.72, 8.51, 13.81], [1.72, 7.3, 15.53], [0.0, 6.08, 15.53], [0.0, 4.86, 17.25], [1.72, 8.51, 17.25], [1.72, 7.3, 18.97], [0.0, 6.08, 18.97], [6.88, 4.84, 20.66], [1.71, 8.52, 20.67], [1.7, 7.32, 22.4], [0.0, 6.08, 22.38], [6.86, 4.58, 23.75], [1.69, 8.49, 24.12], [6.88, 9.39, 7.35], [1.72, 13.32, 6.86], [1.72, 12.16, 8.61], [0.0, 10.95, 8.67], [0.0, 9.73, 10.4], [1.72, 13.37, 10.37], [1.72, 12.16, 12.09], [0.0, 10.95, 12.09], [0.0, 9.73, 13.81], [1.72, 13.38, 13.81], [1.72, 12.16, 15.53], [0.0, 10.95, 15.53], [0.0, 9.73, 17.25], [1.72, 13.38, 17.25], [1.72, 12.16, 18.97], [0.0, 10.95, 18.97], [6.88, 9.75, 20.69], [1.72, 13.37, 20.7], [1.71, 12.18, 22.46], [6.87, 10.96, 22.41], [6.87, 9.63, 23.99], [1.7, 13.27, 24.22], [3.44, 14.26, 7.35], [5.16, 3.59, 6.86], [5.16, 2.43, 8.61], [3.44, 1.22, 8.67], [3.44, 14.59, 10.4], [5.16, 3.64, 10.37], [5.16, 2.43, 12.09], [3.44, 1.22, 12.09], [3.44, 0.0, 13.81], [5.16, 3.65, 13.81], [5.16, 2.43, 15.53], [3.44, 1.22, 15.53], [3.44, 0.0, 17.25], [5.16, 3.65, 17.25], [5.16, 2.43, 18.97], [3.44, 1.22, 18.97], [3.44, 14.59, 20.71], [5.16, 3.63, 20.69], [5.13, 2.4, 22.44], [3.44, 1.17, 22.48], [3.42, 14.4, 24.13], [5.13, 3.62, 24.13], [3.44, 4.53, 7.35], [5.16, 8.45, 6.86], [5.16, 7.3, 8.61], [3.44, 6.08, 8.67], [3.44, 4.86, 10.4], [5.16, 8.51, 10.37], [5.16, 7.3, 12.09], [3.44, 6.08, 12.09], [3.44, 4.86, 13.81], [5.16, 8.51, 13.81], [5.16, 7.3, 15.53], [3.44, 6.08, 15.53], [3.44, 4.86, 17.25], [5.16, 8.51, 17.25], [5.16, 7.3, 18.97], [3.44, 6.08, 18.97], [3.44, 4.85, 20.65], [5.16, 8.52, 20.67], [5.18, 7.31, 22.39], [3.44, 6.12, 22.34], [3.46, 4.62, 23.66], [5.17, 8.47, 24.11], [3.44, 9.39, 7.35], [5.16, 13.32, 6.86], [5.16, 12.16, 8.61], [3.44, 10.95, 8.67], [3.44, 9.73, 10.4], [5.16, 13.37, 10.37], [5.16, 12.16, 12.09], [3.44, 10.95, 12.09], [3.44, 9.73, 13.81], [5.16, 13.38, 13.81], [5.16, 12.16, 15.53], [3.44, 10.95, 15.53], [3.44, 9.73, 17.25], [5.16, 13.38, 17.25], [5.16, 12.16, 18.97], [3.44, 10.95, 18.97], [3.44, 9.74, 20.67], [5.16, 13.38, 20.7], [5.16, 12.18, 22.47], [3.44, 10.96, 22.39], [3.43, 9.4, 23.68], [5.16, 13.29, 24.24], [5.63, 8.35, 48.46], [2.19, 9.9, 48.46], [3.27, 7.67, 49.16], [6.7, 10.57, 49.16], [6.02, 11.57, 46.84], [2.58, 6.67, 46.85], [3.36, 11.45, 46.72], [6.81, 6.79, 46.72], [5.99, 7.93, 44.49], [2.55, 10.32, 44.48], [3.36, 7.82, 44.57], [6.8, 10.43, 44.57], [6.02, 11.54, 42.31], [2.58, 6.71, 42.31], [3.39, 11.51, 42.31], [6.83, 6.74, 42.31], [6.02, 7.89, 40.08], [2.58, 10.36, 40.08], [3.39, 7.86, 40.08], [6.83, 10.39, 40.08], [6.02, 11.54, 37.85], [2.58, 6.71, 37.85], [3.39, 11.51, 37.85], [6.83, 6.74, 37.85], [6.02, 7.89, 35.62], [2.58, 10.36, 35.62], [3.39, 7.86, 35.62], [6.83, 10.39, 35.62], [6.02, 11.54, 33.4], [2.58, 6.71, 33.4], [3.39, 11.51, 33.39], [6.83, 6.74, 33.4], [6.06, 8.11, 31.28], [2.56, 10.5, 31.11], [3.42, 8.01, 31.3], [6.8, 10.62, 31.02], [5.97, 11.61, 28.65], [2.64, 6.56, 29.28], [3.34, 11.42, 28.73], [6.89, 6.9, 29.12], [5.74, 8.16, 27.09], [2.28, 9.54, 27.16], [3.36, 7.26, 26.9], [6.85, 10.43, 26.42], [5.63, 1.05, 48.46], [2.19, 2.6, 48.46], [3.27, 0.38, 49.16], [6.7, 3.27, 49.16], [6.02, 4.28, 46.84], [2.58, 13.97, 46.85], [3.36, 4.16, 46.72], [6.81, 14.09, 46.72], [5.99, 0.63, 44.49], [2.55, 3.02, 44.48], [3.36, 0.52, 44.57], [6.8, 3.13, 44.57], [6.02, 4.24, 42.31], [2.58, 14.01, 42.31], [3.39, 4.22, 42.31], [6.83, 14.03, 42.31], [6.02, 0.59, 40.08], [2.58, 3.07, 40.08], [3.39, 0.57, 40.08], [6.83, 3.09, 40.08], [6.02, 4.24, 37.85], [2.58, 14.01, 37.85], [3.39, 4.22, 37.85], [6.83, 14.03, 37.85], [6.02, 0.59, 35.62], [2.58, 3.07, 35.62], [3.39, 0.57, 35.62], [6.83, 3.09, 35.62], [6.02, 4.24, 33.4], [2.58, 14.01, 33.4], [3.39, 4.22, 33.39], [6.83, 14.03, 33.4], [5.97, 0.47, 31.13], [2.62, 2.82, 31.28], [3.35, 0.31, 30.99], [6.87, 2.94, 31.32], [6.05, 4.43, 29.35], [2.58, 13.95, 28.55], [3.43, 4.07, 29.14], [6.82, 14.1, 28.79], [5.77, 1.3, 27.2], [2.33, 3.0, 26.97], [3.39, 0.71, 26.4], [6.75, 3.62, 27.0]], "largest_force_eV_per_A": 0.026}, "run_times": ["structure search with the learned potential PET-MAD and D3 (220 atoms): 469 s on 16 vCPUs (AMD EPYC).", "r²SCAN+rVV10 potentials and edges of a bulk crystal in our DFT code, 2 runs (2 to 4 atoms): 4 to 6 s each on 16 vCPUs (AMD EPYC).", "HSE06 band edges of a bulk crystal in our DFT code, 2 runs (2 to 4 atoms): 6 to 26 s each on 16 vCPUs (AMD EPYC, Intel Xeon).", "r²SCAN+rVV10 relaxation of a slab in our DFT code, 3 runs (88 to 220 atoms): 72 to 405 s each on 16 vCPUs (AMD EPYC).", "r²SCAN+rVV10 single point of a slab in our DFT code, 3 runs (88 to 220 atoms): 63 to 452 s each on 16 vCPUs (Intel Xeon)."]}